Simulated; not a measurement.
{"material": "Pm-3m HfRu(100) on Fm-3m MgO(100)", "family": "metals on semiconductors and insulators", "design": {"substrate": "MgO", "film": "HfRu", "fit": 1}, "method": "One abrupt interface between two stoichiometric slabs in vacuum, at 0 K, with the film strained to the substrate. Indices are on the axes of each space group's standard setting. Each crystal was relaxed beforehand in r²SCAN+rVV10 in VASP. The learned potential PET-MAD ranked its faces and endings, and with D3 chose the arrangement, and but for magnetic metals and some other magnets set the film's thinning and inner displacements and each slab's far face, which DFT holds as they are. r²SCAN+rVV10 in our DFT code (PAW, 480 eV, dipole correction) relaxed up to 6 Å on each side of the interface, and the same atoms of each slab alone, for up to three pairs of endings. The values are those of the pair with the highest work of separation less the cost of its two cuts, which is the potential's less what the bare slabs gain in DFT. Band edges are those of the unstrained bulk crystals in HSE06, plus any spin–orbit shift from r²SCAN in VASP, lined up by the atoms' potentials in each slab's middle, and followed to the interface along any field there.", "check_against_measurements": {"summary": "The barriers were compared with published measurements on 249 pairs, whatever face was measured and with a pair's two barriers related by its measured gap, and were 0.45 eV off for electrons and 0.53 for holes (root mean square), with the largest misses on wide gaps. Their differences between two substrates under one metal beat predicting none, though for electrons only narrowly without the gaps of over 5 eV, but those between two metals on one substrate didn't: they were 0.44 eV off against 0.38, though 70% of those measured at 0.2 eV or more had the right sign. The works were compared with those of 62 pairs, mostly from liquid drops on ceramics or glass and then raised by 28% (the median by which the solid metals' calculated surface energies exceed their liquids' measured surface tensions), and were 0.76 J/m² too high on average, most of all on nitrides, SiC and diamond, and their differences were worse than predicting none (1.04 against 0.54 J/m²). The dipole is unchecked. Where two metals' barriers were calculated to differ by 0.65 eV or more, the measured difference was typically a third of that, so a ranking of metals is the calculation's, and may not hold in real contacts. The 25 electron barriers that were calculated at 0.6 eV or less, with 1.5 eV or more for holes, were 0.5 eV too low on average. About a fifth of the library was added after this comparison: most of its magnets, ordered alloys and semimetals, every crystal of over 24 atoms, and those with Pr, Nd or a noble gas. Eleven electron barriers with those metals, seven of them Cr's, were then 0.77 eV off, or 0.43 without Cr on BN, which was 2.2 eV too low. Three more were stopped unfinished.", "properties": {"electron barrier": {"bar": "missed, with an error in a change of substrate of 0.63 eV, against a bar of 0.40 and 1.31 for predicting no change", "least_change_taken_as_resolved": "0.65 eV"}, "hole barrier": {"bar": "missed, with an error in a change of substrate of 0.80 eV, against a bar of 0.40 and 1.71 for predicting no change", "least_change_taken_as_resolved": "0.8 eV"}}, "failed": {"a barrier's change between two metals on one substrate": "an error of 0.44 eV, against a bar of 0.40 and 0.38 for predicting no change", "work of separation": "an error in a change of 1.04 J/m², against a bar of 0.45 and 0.54 for predicting no change"}}, "warnings": ["Nothing tests how far the two crystals would react in time, or whether this interface could be grown. Other faces, endings or oxygen contents can give very different values."], "caution": "Some of these results are doubtful; see the notes after them.", "substrate": {"formula": "MgO", "space_group": "Fm-3m", "lattice_lengths_A": [4.185, 4.185, 4.185], "face": "(100)", "cells_in_the_ending": 1, "outer_planes_before_relaxing": "MgO, MgO at 2.1 Å", "on_the_relaxed_bare_face": "each element's outermost atom lies at a depth of 0.0 Å for O and 0.0 Å for Mg", "hse06_gap_eV": 6.69, "r2scan_rvv10_gap_without_spin_orbit_coupling_eV": 5.78, "spin_orbit_coupling_included": false, "bare_ionisation_energy_eV": 6.3, "bare_electron_affinity_eV": -0.39}, "film": {"formula": "HfRu", "space_group": "Pm-3m", "lattice_lengths_A": [3.219, 3.219, 3.219], "face": "(100)", "cells_in_the_ending": 1, "outer_planes_before_relaxing": "Ru, Hf at 1.6 Å", "on_the_relaxed_bare_face": "each element's outermost atom lies at a depth of 0.0 Å for Ru and 1.3 Å for Hf", "note": "The lattice lengths are the unstrained crystal's, and the bare levels the strained film's.", "bare_work_function_eV": 4.13}, "fit": "4 cells of HfRu(100) on 5 of MgO(100), with [001] along [01-3], in 43.8 Å² and 122 atoms; the film is strained by +2.8% and +2.8% in the plane and −0.9% along its normal", "values": {"electron_barrier_eV": 3.18, "hole_barrier_eV": 3.51, "work_of_separation_J_per_m2": 1.38, "shortest_distance_across_A": 2.36, "interface_dipole_eV": 1.34}, "standard_errors": {}, "definitions": {"electron_barrier_eV": "The substrate's conduction edge less the Fermi level.", "hole_barrier_eV": "The Fermi level less the substrate's valence edge.", "work_of_separation_J_per_m2": "The energy to part the interface into two relaxed slabs, with the film still strained.", "shortest_distance_across_A": "The shortest distance between an atom of the substrate and one of the film.", "interface_dipole_eV": "How far joining raises the film's levels against the substrate's, from where a common vacuum level puts them."}, "search": ["the learned potential PET-MAD, with D3's dispersion, relaxed 32 placings of 2 pairs of endings, and has a work of separation of 1.59 J/m² for this one", "MgO ends, before relaxing and in one cell of its face, in MgO, MgO at 2.1 Å", "HfRu ends, before relaxing and in one cell of its face, in Ru, Hf at 1.6 Å"], "other_endings": ["in the same DFT with HfRu ending in Hf, Ru at 1.6 Å, which ranks 0.16 J/m² behind: electron barrier 1.83 eV, hole barrier 4.86 eV, dipole +2.78 eV and work of separation 1.06 J/m², with a bare work function of 4.21 eV for HfRu and Hf–O nearest across (its joined cell's furthest atom, of Hf, moved 0.55 Å; less sure, for a field in a slab)"], "bonding": "shortest distance across 2.36 Å (Ru–O, the film's atom first); contacts within 1.17 times their covalent radii and 0.7 Å of both atoms' shortest: Ru–O 9.1 per nm² at 2.36 Å, Ru–Mg 9.1 per nm² at 2.67 Å, Hf–Mg 2.3 per nm² at 3.59 Å", "structure": {"cell_A": [[2.959, 5.918, 0.0], [-5.918, 2.959, 0.0], [0.0, 0.0, 43.2]], "symbols": "Mg O Mg O Mg O Mg O Mg O Mg O Mg O Mg O Mg O Mg O Mg O Mg O Mg O Mg O Mg O Mg O Mg O Mg O Mg O Mg O Mg O Mg O Mg O Mg O Mg O Mg O Mg O Mg O Mg O Mg O Mg O Mg O Mg O Mg O Mg O Mg O Mg O Mg O Mg O Mg O Mg O Mg O Mg O Mg O Mg O Hf Ru Hf Ru Hf Ru Hf Ru Hf Ru Hf Ru Hf Ru Hf Ru Hf Ru Hf Ru Hf Ru Hf Ru Hf Ru Hf Ru Hf Ru Hf Ru", "substrate_atoms": 90, "positions_from_the_learned_potential_A": [[-2.96, 2.96, 6.63], [-1.48, 4.44, 6.62], [-1.48, 4.44, 8.72], [-2.96, 2.96, 8.74], [-0.0, 5.92, 10.81], [-1.48, 4.44, 10.83], [-1.48, 4.44, 12.91], [-2.96, 5.92, 12.91], [-2.96, 2.96, 15.01], [-1.48, 4.44, 15.01], [-1.48, 4.44, 17.1], [-0.0, 2.96, 17.1], [-2.97, 2.96, 19.2], [-1.48, 4.43, 19.18], [-1.5, 4.44, 21.3], [-2.98, 2.96, 21.27], [-2.98, 2.88, 23.39], [-1.52, 4.4, 23.4], [-2.96, 5.92, 6.63], [-1.48, 7.4, 6.62], [-1.48, 7.4, 8.72], [-2.96, 5.92, 8.74], [-2.96, 2.96, 10.81], [-1.48, 7.4, 10.83], [-1.48, 7.4, 12.91], [-2.96, 8.88, 12.91], [-2.96, 5.92, 15.01], [-1.48, 7.4, 15.01], [-1.48, 7.4, 17.1], [-0.0, 5.92, 17.1], [-2.96, 5.92, 19.2], [-1.47, 7.39, 19.18], [-1.48, 7.37, 21.3], [-2.96, 5.92, 21.28], [-2.95, 5.92, 23.59], [-1.44, 7.35, 23.4], [2.96, 5.92, 6.63], [-4.44, 4.44, 6.62], [-4.44, 4.44, 8.72], [2.96, 5.92, 8.74], [-2.96, 5.92, 10.81], [-4.44, 4.44, 10.83], [-4.44, 4.44, 12.91], [0.0, 2.96, 12.91], [0.0, 0.0, 15.01], [-4.44, 4.44, 15.01], [-4.44, 4.44, 17.1], [-2.96, 2.96, 17.1], [-5.91, 2.96, 19.2], [-4.44, 4.45, 19.18], [-4.43, 4.46, 21.3], [-5.89, 2.95, 21.27], [0.03, 0.08, 23.39], [-4.47, 4.49, 23.4], [-0.0, 2.96, 6.63], [1.48, 4.44, 6.62], [1.48, 4.44, 8.72], [-0.0, 2.96, 8.74], [2.96, 5.92, 10.81], [1.48, 4.44, 10.83], [1.48, 4.44, 12.91], [0.0, 5.92, 12.91], [0.0, 2.96, 15.01], [1.48, 4.44, 15.01], [1.48, 4.44, 17.1], [-2.96, 5.92, 17.1], [0.0, 2.97, 19.2], [1.49, 4.44, 19.18], [1.51, 4.43, 21.3], [0.01, 2.98, 21.27], [-0.08, 2.98, 23.39], [1.53, 4.48, 23.4], [-0.0, 5.92, 6.63], [-1.48, 1.48, 6.62], [-1.48, 1.48, 8.72], [-0.0, 5.92, 8.74], [-0.0, 2.96, 10.81], [-1.48, 1.48, 10.83], [-1.48, 1.48, 12.91], [-2.96, 2.96, 12.91], [0.0, 5.92, 15.01], [-1.48, 1.48, 15.01], [-1.48, 1.48, 17.1], [2.96, 5.92, 17.1], [-0.0, 5.91, 19.2], [-1.48, 1.48, 19.18], [-1.48, 1.48, 21.26], [-0.0, 5.89, 21.27], [0.08, 5.89, 23.39], [-1.48, 1.48, 23.23], [-4.43, 2.97, 36.58], [-2.22, 3.7, 35.13], [-4.43, 2.96, 33.45], [-2.22, 3.7, 31.89], [-4.44, 2.96, 30.22], [-2.21, 3.68, 28.71], [-4.43, 2.96, 27.0], [-2.08, 3.87, 25.67], [-2.95, 5.93, 36.58], [-0.74, 6.66, 35.13], [-2.96, 5.92, 33.45], [-0.74, 6.66, 31.89], [-2.96, 5.92, 30.24], [-0.72, 6.66, 28.71], [-2.95, 5.92, 27.06], [-0.91, 6.8, 25.67], [-1.47, 1.49, 36.58], [0.74, 2.22, 35.13], [-1.48, 1.48, 33.45], [0.74, 2.22, 31.89], [-1.48, 1.48, 30.19], [0.73, 2.21, 28.71], [-1.47, 1.48, 26.86], [0.92, 2.08, 25.66], [0.01, 4.45, 36.58], [2.22, 5.18, 35.13], [0.0, 4.44, 33.45], [2.22, 5.18, 31.89], [0.0, 4.44, 30.22], [2.22, 5.19, 28.71], [0.01, 4.44, 27.0], [2.08, 5.01, 25.66]], "relaxed_positions_A": [[-2.96, 2.96, 6.63], [-1.48, 4.44, 6.62], [-1.48, 4.44, 8.72], [-2.96, 2.96, 8.74], [-0.0, 5.92, 10.81], [-1.48, 4.44, 10.83], [-1.48, 4.44, 12.91], [-2.96, 5.92, 12.91], [-2.96, 2.96, 15.01], [-1.48, 4.44, 15.01], [-1.48, 4.44, 17.1], [0.0, 2.96, 17.1], [-2.97, 2.96, 19.2], [-1.49, 4.44, 19.2], [-1.5, 4.44, 21.31], [-2.99, 2.97, 21.3], [-2.98, 2.88, 23.39], [-1.54, 4.4, 23.45], [-2.96, 5.92, 6.63], [-1.48, 7.4, 6.62], [-1.48, 7.4, 8.72], [-2.96, 5.92, 8.74], [-2.96, 2.96, 10.81], [-1.48, 7.4, 10.83], [-1.48, 7.4, 12.91], [-2.96, 8.88, 12.91], [-2.96, 5.92, 15.01], [-1.48, 7.4, 15.01], [-1.48, 7.4, 17.1], [0.0, 5.92, 17.1], [-2.96, 5.92, 19.2], [-1.48, 7.39, 19.2], [-1.48, 7.38, 21.31], [-2.96, 5.92, 21.32], [-2.96, 5.92, 23.52], [-1.44, 7.34, 23.45], [2.96, 5.92, 6.63], [-4.44, 4.44, 6.62], [-4.44, 4.44, 8.72], [2.96, 5.92, 8.74], [-2.96, 5.92, 10.81], [-4.44, 4.44, 10.83], [-4.44, 4.44, 12.91], [0.0, 2.96, 12.91], [0.0, 0.0, 15.01], [-4.44, 4.44, 15.01], [-4.44, 4.44, 17.1], [-2.96, 2.96, 17.1], [-5.91, 2.96, 19.2], [-4.44, 4.45, 19.2], [-4.44, 4.46, 21.31], [-5.89, 2.95, 21.3], [0.02, 0.08, 23.39], [-4.48, 4.49, 23.45], [-0.0, 2.96, 6.63], [1.48, 4.44, 6.62], [1.48, 4.44, 8.72], [-0.0, 2.96, 8.74], [2.96, 5.92, 10.81], [1.48, 4.44, 10.83], [1.48, 4.44, 12.91], [0.0, 5.92, 12.91], [0.0, 2.96, 15.01], [1.48, 4.44, 15.01], [1.48, 4.44, 17.1], [-2.96, 5.92, 17.1], [0.0, 2.97, 19.2], [1.49, 4.44, 19.2], [1.5, 4.44, 21.31], [0.01, 2.99, 21.3], [-0.08, 2.98, 23.39], [1.54, 4.48, 23.45], [-0.0, 5.92, 6.63], [-1.48, 1.48, 6.62], [-1.48, 1.48, 8.72], [-0.0, 5.92, 8.74], [-0.0, 2.96, 10.81], [-1.48, 1.48, 10.83], [-1.48, 1.48, 12.91], [-2.96, 2.96, 12.91], [0.0, 5.92, 15.01], [-1.48, 1.48, 15.01], [-1.48, 1.48, 17.1], [2.96, 5.92, 17.1], [-0.0, 5.91, 19.2], [-1.48, 1.48, 19.2], [-1.48, 1.48, 21.27], [-0.01, 5.89, 21.3], [0.08, 5.9, 23.39], [-1.48, 1.48, 23.26], [-4.43, 2.97, 36.56], [-2.22, 3.69, 35.11], [-4.43, 2.96, 33.42], [-2.22, 3.7, 31.86], [-4.44, 2.96, 30.23], [-2.22, 3.68, 28.71], [-4.44, 2.96, 27.05], [-2.07, 3.88, 25.69], [-2.95, 5.92, 36.56], [-0.74, 6.65, 35.11], [-2.95, 5.92, 33.42], [-0.74, 6.66, 31.86], [-2.96, 5.92, 30.25], [-0.72, 6.66, 28.71], [-2.96, 5.92, 27.11], [-0.92, 6.81, 25.69], [-1.47, 1.49, 36.56], [0.74, 2.21, 35.11], [-1.47, 1.48, 33.42], [0.74, 2.22, 31.86], [-1.48, 1.48, 30.2], [0.73, 2.22, 28.71], [-1.48, 1.48, 26.92], [0.92, 2.07, 25.69], [0.01, 4.44, 36.56], [2.22, 5.17, 35.11], [0.0, 4.44, 33.42], [2.22, 5.18, 31.86], [0.0, 4.44, 30.23], [2.22, 5.19, 28.71], [0.0, 4.44, 27.05], [2.07, 5.0, 25.69]], "largest_force_eV_per_A": 0.017}, "notes_on_the_results": {"known_limit": "Against measurements of liquid metals on crystals with a gap, this method's works of separation did worse than predicting no change. They are those of ideal, clean faces, and can be many times the measured ones, above all on diamond, SiC and nitrides. Our DFT code often warns that a k-mesh, which is shifted off Γ, lacks the crystal's symmetry. For 107 bulk crystals with that warning, the HSE06 gaps were within 0.1 eV of VASP's. Its effect on the slabs is untested. "}, "run_times": ["structure search with the learned potential PET-MAD and D3 (122 atoms): 118 s on 16 vCPUs (Intel Xeon).", "r²SCAN+rVV10 potentials and edges of a bulk crystal in our DFT code (2 atoms): 6 s on 16 vCPUs (Intel Xeon).", "HSE06 band edges of a bulk crystal in our DFT code (2 atoms): 4 s on 16 vCPUs (AMD EPYC).", "r²SCAN+rVV10 relaxation of a slab in our DFT code (122 atoms): 3,341 s on 16 vCPUs (AMD EPYC).", "r²SCAN+rVV10 single point of a slab in our DFT code, 5 runs (32 to 122 atoms): 51 to 670 s each on 16 vCPUs (AMD EPYC).", "r²SCAN+rVV10 relaxation of a slab in our DFT code, 4 runs (32 to 122 atoms): 77 to 875 s each on 16 vCPUs (AMD EPYC, Intel Xeon)."]}